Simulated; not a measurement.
{"series": "Thermal ALD on C54-TiSi₂(131) from Ti(CH3)Cl3", "what_changes": "the co-reactant", "about": "These values are gathered from the members' own records, and the series may have further members that aren't given here. A pair of members is compared in the methods that have both. The methods disagree on it if two put it in opposite orders, each by more than any stated margin, and it's otherwise too close to tell if one is within that margin. Signs are counted likewise. A percentage is null where the mean size is within the margin. Agreement between methods doesn't show that they're right.", "quantities": [{"quantity": "the lowest temperature at which the film grows, limited or not, in K", "methods_and_checks": ["Our own mean-field simulations of thermal ALD on one face of the film, every 25 °C from 50 to 650 °C, with rate constants from plane-wave DFT: rev-vdW-DF2's structures and vibrations, and each functional's single points. Doses are 10 Pa of the precursor for 2 s and 100 Pa of each co-reactant for 10 s. optB88-vdW is close kin to rev-vdW-DF2, and RPBE has no dispersion, which can give a molecule a false barrier to landing. The model has only the film's own surface and buries free carbon only where a quantity says so, so it can miss the decomposition that ends a real window. It assumes that by-products never return, so that an uphill cycle can run, that a dose of Si or B limits itself, and that just one layer of a compound film can react in a cycle, and mixes freely. It also assumes that H and a co-reactant's own species don't crowd the precursor's, though in DFT's layers they do. Many windows rest on that, so a note gives rev-vdW-DF2's value with shared crowding where it differs. Each cycle has its own list of steps, whose choice can change a carbon-bearing precursor's growth hundreds of times, and decide whether there is any. A full layer can jam, since a step's products need their whole size in it, which can give a false lack of growth. Growth can be very sensitive to those sizes: making one residue 7% smaller cut one cycle's a hundredfold, and giving fragments that differ only in H their own sizes, in place of one, moved some onsets by over 200 K, in several functionals alike. Growth counts as the film's where it's near its composition, the precursor doesn't go on depositing with its residues, and no one foreign solid stays favoured, with over one atom a nm² of its foreign elements on the face, through all the doses (in unlimited growth, the precursor's) of the last cycle, or of most of the last ones where they swing. One usually is after some dose, so a real film may be impure. Growth doesn't count as self-limited where a longer dose of the precursor, or of a co-reactant with Al or Zn, was found to raise the deposit steeply, to several layers. All four functionals put every checked deposition from a halide, a carbonyl or RuO4 too far uphill, by about half of its enthalpy's mean size, so a lack of growth, or etching, may be false even where they agree. This model missed our pass mark against published processes (70% of each outcome right, and temperatures within 50 K, better than guessing their median and 75% in order). So did an earlier version, whose cases guided its changes. It ran at its own doses, on flat faces, and is fitted to no case, but wasn't built blind to any. Growth counted, self-limited or not, at any temperature that the paper tried, unless one foreign solid stayed favoured. The figures are rev-vdW-DF2's. Its new cases are too few for a pass. Of 6 processes that grew the metal, it grew it in 3, but all of those are just old cases with one more dose. In 6 that grew an oxide or a nitride, it grew no metal, but nothing else either. For 7 precursors, its temperatures of decomposition were a mean 219 K from the published ones (42% of the absolute temperature; +162 K with its sign), or 120 K (23%; +40 K) if their carbon can become graphite, against 85 K for guessing their median. Many of the published ones are only upper bounds, and one is disputed. On the old cases, which are no test of the changes, it grew the metal in 19 of the 24 that did (RPBE in 4, and rev-vdW-DF2 in 2 if every adsorbate crowds every other), and wrongly in 3 of the 11 that didn't. It was off by 78 K (16%; +58 K) in 18 lowest reported temperatures of growth, against 47 K for guessing, and by 267 K (50%; +255 K) in 8 of decomposition, or 126 K (24%; +37 K) with graphite, against 86 K. Temperatures outside 50 to 650 °C count as those ends, and without graphite 9 of the 15 precursors didn't decompose below 650 °C. Most of the processes that grew the metal burn the ligands of Ru, Rh or Ir, and none confirms the model's growth from a chloride, or of a silicide or an aluminide. The model also missed our pass mark on published processes for Co, Cu, Ni, Pt, W and four nitrides, with no silicide or aluminide among them. They were listed beforehand, but the model was then changed after runs on closely related cycles, and a few weren't calculated. In rev-vdW-DF2 it grew the metal in 13 of 15 that did (7 if every adsorbate crowds every other, and 4 in RPBE), though two of those were only a Cu precursor's own decomposition. The count stayed at 13 until more of nitrogen's steps were added, which made it 14, but that came after these results had been seen, so the gain is no test. It grew the metal in just 2 of 12 more that had been set aside as poorer tests. It grew a conducting nitride in 2 of 10 that did, and only from 450 °C. Of 28 that gave an oxide, another nitride or nothing, it wrongly grew the conductor in 11 (4 with that crowding), and nothing in 14. With O₂ or O₃ as the only co-reactant, all 12 processes of Co, Cu, Ni and W really gave oxides, but it gave the metal in 7. It was off by a mean 122 K (23% of the absolute temperature; +89 K with its sign) in 11 lowest reported temperatures of growth, most of all on the nitrides, against 79 K for guessing their median. In 11 temperatures of decomposition, many only bounds and none on Cu or Ni, it was off by 264 K (51%; +264 K), or 135 K (26%; +84 K) with graphite, against 66 K. Those figures count as 650 °C the 2 that didn't grow below that, and the 7 that didn't decompose (1 with graphite)."], "members": [{"member": "Si2Cl6 and then H2", "note": "None up to 923 K in r²SCAN+rVV10, optB88-vdW and RPBE. With shared crowding, none. At 300 °C rev-vdW-DF2 favours solid C after Ti(CH3)Cl3, by 1.02 eV an atom; and C after Si2Cl6, by 0.77 eV an atom. The model keeps such atoms on top, for another dose to remove, so a real film may be less pure, or that solid. Its outcome depends on steps whose tops weren't found. Any metal from the precursor by itself grows at this compound face's rates, though it would soon cover the face, so such growth may be false. The precursor's carbon has no sink in the model's main runs, so any that stays shuts the face, and limits the growth by assumption. A lack of deposition by the precursor alone, or a window's upper end, is therefore no sign that it's stable. In the other limit, if its carbon can also become graphite with no barrier, which may be too easy, the precursor alone first goes on depositing at 275 °C in rev-vdW-DF2. Only bare C atoms and chains become graphite, so any other fragments can jam the face, and delay that by over 100 K. That rate is an upper bound, and the pressure can be several powers of ten off, so any etching, onset or end of growth there is unsure. Growth counts as self-limited at 450 to 525 °C in optB88-vdW, though it's unlimited at a lower temperature. Only thresholds tell the two apart, so it may still rise in step with the dose. Growth counts as self-limited at 375 to 400 °C in optB88-vdW, but may not be saturated, since at up to 100 K less the deposit rises steeply with a longer dose. At 225 to 250 °C in rev-vdW-DF2; 250 °C in r²SCAN+rVV10; 250 °C in optB88-vdW the cycles don't settle, but swing, and their mean is given. Such swings need the model's uniform layer, and may not be real. In rev-vdW-DF2 at 250 and 400 °C a dose converts or removes nearly all of the main solid in the one layer within reach, so with a deeper reach it might go on.", "rev-vdW-DF2": 548.0}, {"member": "Si2H6", "note": "None up to 923 K in rev-vdW-DF2, r²SCAN+rVV10, optB88-vdW and RPBE. The cycles already deposit from 573 K in RPBE (solid SiC), and only the favouring of that solid keeps this from counting. How much of it would form wasn't calculated. Any metal from the precursor by itself grows at this compound face's rates, though it would soon cover the face, so such growth may be false. The precursor's carbon has no sink in the model's main runs, so any that stays shuts the face, and limits the growth by assumption. A lack of deposition by the precursor alone, or a window's upper end, is therefore no sign that it's stable. In the other limit, if its carbon can also become graphite with no barrier, which may be too easy, the precursor alone first goes on depositing at 275 °C in rev-vdW-DF2. Only bare C atoms and chains become graphite, so any other fragments can jam the face, and delay that by over 100 K. That rate is an upper bound, and the pressure can be several powers of ten off, so any etching, onset or end of growth there is unsure. Near or below the simulated amounts of Si*, DFT's layers rebuild the face or react, so their saturation is unsure, and a real face may go on reacting."}, {"member": "Si3H8", "note": "None up to 923 K in rev-vdW-DF2, r²SCAN+rVV10, optB88-vdW and RPBE. With shared crowding, 798 K. The cycles already deposit from 573 K in RPBE (solid C), and only the favouring of that solid keeps this from counting. How much of it would form wasn't calculated. Any metal from the precursor by itself grows at this compound face's rates, though it would soon cover the face, so such growth may be false. The precursor's carbon has no sink in the model's main runs, so any that stays shuts the face, and limits the growth by assumption. A lack of deposition by the precursor alone, or a window's upper end, is therefore no sign that it's stable. In the other limit, if its carbon can also become graphite with no barrier, which may be too easy, the precursor alone first goes on depositing at 275 °C in rev-vdW-DF2. Only bare C atoms and chains become graphite, so any other fragments can jam the face, and delay that by over 100 K. That rate is an upper bound, and the pressure can be several powers of ten off, so any etching, onset or end of growth there is unsure. Near or below the simulated amounts of Si*, DFT's layers rebuild the face or react, so their saturation is unsure, and a real face may go on reacting."}, {"member": "SiCl4 and then H2", "note": "None up to 923 K in rev-vdW-DF2, r²SCAN+rVV10, optB88-vdW and RPBE. Any metal from the precursor by itself grows at this compound face's rates, though it would soon cover the face, so such growth may be false. The precursor's carbon has no sink in the model's main runs, so any that stays shuts the face, and limits the growth by assumption. A lack of deposition by the precursor alone, or a window's upper end, is therefore no sign that it's stable. In the other limit, if its carbon can also become graphite with no barrier, which may be too easy, the precursor alone first goes on depositing at 275 °C in rev-vdW-DF2. Only bare C atoms and chains become graphite, so any other fragments can jam the face, and delay that by over 100 K. That rate is an upper bound, and the pressure can be several powers of ten off, so any etching, onset or end of growth there is unsure. Growth counts as self-limited at 375 to 450 °C in optB88-vdW, but may not be saturated, since at up to 100 K less the deposit rises steeply with a longer dose. At 250 and 375 °C in r²SCAN+rVV10 the cycles don't settle, but swing, and their mean is given. Such swings need the model's uniform layer, and may not be real. Whether the film grows up to 400 °C in rev-vdW-DF2 is reversed if a metal atom can join or leave the film with one halogen, as at a kink. In rev-vdW-DF2 at 250 and 350 to 400 °C a dose converts or removes nearly all of the main solid in the one layer within reach, so with a deeper reach it might go on."}, {"member": "SiH2Cl2", "note": "None up to 923 K in rev-vdW-DF2, r²SCAN+rVV10, optB88-vdW and RPBE. The cycles already deposit from 573 K in RPBE (solid SiC), and only the favouring of that solid keeps this from counting. How much of it would form wasn't calculated. Any metal from the precursor by itself grows at this compound face's rates, though it would soon cover the face, so such growth may be false. The precursor's carbon has no sink in the model's main runs, so any that stays shuts the face, and limits the growth by assumption. A lack of deposition by the precursor alone, or a window's upper end, is therefore no sign that it's stable. In the other limit, if its carbon can also become graphite with no barrier, which may be too easy, the precursor alone first goes on depositing at 275 °C in rev-vdW-DF2. Only bare C atoms and chains become graphite, so any other fragments can jam the face, and delay that by over 100 K. TiCl3 leaves as fast as its vapour pressure in the model allows at 200 to 225 °C in r²SCAN+rVV10; 225 to 250 °C in optB88-vdW. That rate is an upper bound, and the pressure can be several powers of ten off, so any etching, onset or end of growth there is unsure. Near or below the simulated amounts of Si*, DFT's layers rebuild the face or react, so their saturation is unsure, and a real face may go on reacting."}, {"member": "SiH2I2", "note": "None up to 923 K in rev-vdW-DF2, r²SCAN+rVV10, optB88-vdW and RPBE. The cycles already deposit from 848 K in optB88-vdW (solid SiC) and 573 K in RPBE (solid SiC), and only the favouring of that solid keeps this from counting. How much of it would form wasn't calculated. Any metal from the precursor by itself grows at this compound face's rates, though it would soon cover the face, so such growth may be false. The precursor's carbon has no sink in the model's main runs, so any that stays shuts the face, and limits the growth by assumption. A lack of deposition by the precursor alone, or a window's upper end, is therefore no sign that it's stable. In the other limit, if its carbon can also become graphite with no barrier, which may be too easy, the precursor alone first goes on depositing at 275 °C in rev-vdW-DF2. Only bare C atoms and chains become graphite, so any other fragments can jam the face, and delay that by over 100 K. That rate is an upper bound, and the pressure can be several powers of ten off, so any etching, onset or end of growth there is unsure. Growth counts as self-limited at 375 to 650 °C in optB88-vdW, though it's unlimited at a lower temperature. Only thresholds tell the two apart, so it may still rise in step with the dose."}, {"member": "SiH3CH3", "note": "None up to 923 K in rev-vdW-DF2, r²SCAN+rVV10, optB88-vdW and RPBE. The cycles already deposit from 573 K in RPBE (solid C), and only the favouring of that solid keeps this from counting. How much of it would form wasn't calculated. Any metal from the precursor by itself grows at this compound face's rates, though it would soon cover the face, so such growth may be false. The precursor's carbon has no sink in the model's main runs, so any that stays shuts the face, and limits the growth by assumption. A lack of deposition by the precursor alone, or a window's upper end, is therefore no sign that it's stable. In the other limit, if its carbon can also become graphite with no barrier, which may be too easy, the precursor alone first goes on depositing at 275 °C in rev-vdW-DF2. Only bare C atoms and chains become graphite, so any other fragments can jam the face, and delay that by over 100 K. TiCl3 leaves as fast as its vapour pressure in the model allows at 200 to 225 °C in r²SCAN+rVV10; 225 to 250 °C in optB88-vdW. That rate is an upper bound, and the pressure can be several powers of ten off, so any etching, onset or end of growth there is unsure. Near or below the simulated amounts of Si*, DFT's layers rebuild the face or react, so their saturation is unsure, and a real face may go on reacting."}, {"member": "SiH3Cl", "note": "None up to 923 K in rev-vdW-DF2, r²SCAN+rVV10, optB88-vdW and RPBE. The cycles already deposit from 573 K in RPBE (solid SiC), and only the favouring of that solid keeps this from counting. How much of it would form wasn't calculated. Any metal from the precursor by itself grows at this compound face's rates, though it would soon cover the face, so such growth may be false. The precursor's carbon has no sink in the model's main runs, so any that stays shuts the face, and limits the growth by assumption. A lack of deposition by the precursor alone, or a window's upper end, is therefore no sign that it's stable. In the other limit, if its carbon can also become graphite with no barrier, which may be too easy, the precursor alone first goes on depositing at 275 °C in rev-vdW-DF2. Only bare C atoms and chains become graphite, so any other fragments can jam the face, and delay that by over 100 K. TiCl3 leaves as fast as its vapour pressure in the model allows at 200 to 225 °C in r²SCAN+rVV10; 225 to 250 °C in optB88-vdW. That rate is an upper bound, and the pressure can be several powers of ten off, so any etching, onset or end of growth there is unsure. Near or below the simulated amounts of Si*, DFT's layers rebuild the face or react, so their saturation is unsure, and a real face may go on reacting."}, {"member": "SiH3N(CH3)2", "note": "None up to 923 K in rev-vdW-DF2, r²SCAN+rVV10, optB88-vdW and RPBE. With shared crowding, 823 K. The cycles already deposit from 573 K in RPBE (solid C), and only the favouring of that solid keeps this from counting. How much of it would form wasn't calculated. Any metal from the precursor by itself grows at this compound face's rates, though it would soon cover the face, so such growth may be false. The precursor's carbon has no sink in the model's main runs, so any that stays shuts the face, and limits the growth by assumption. A lack of deposition by the precursor alone, or a window's upper end, is therefore no sign that it's stable. In the other limit, if its carbon can also become graphite with no barrier, which may be too easy, the precursor alone first goes on depositing at 275 °C in rev-vdW-DF2. Only bare C atoms and chains become graphite, so any other fragments can jam the face, and delay that by over 100 K. That rate is an upper bound, and the pressure can be several powers of ten off, so any etching, onset or end of growth there is unsure. Near or below the simulated amounts of Si*, DFT's layers rebuild the face or react, so their saturation is unsure, and a real face may go on reacting."}, {"member": "SiH4", "note": "None up to 923 K in rev-vdW-DF2, r²SCAN+rVV10, optB88-vdW and RPBE. With shared crowding, 648 K. The cycles already deposit from 573 K in RPBE (solid SiC), and only the favouring of that solid keeps this from counting. How much of it would form wasn't calculated. Any metal from the precursor by itself grows at this compound face's rates, though it would soon cover the face, so such growth may be false. The precursor's carbon has no sink in the model's main runs, so any that stays shuts the face, and limits the growth by assumption. A lack of deposition by the precursor alone, or a window's upper end, is therefore no sign that it's stable. In the other limit, if its carbon can also become graphite with no barrier, which may be too easy, the precursor alone first goes on depositing at 275 °C in rev-vdW-DF2. Only bare C atoms and chains become graphite, so any other fragments can jam the face, and delay that by over 100 K. That rate is an upper bound, and the pressure can be several powers of ten off, so any etching, onset or end of growth there is unsure. Near or below the simulated amounts of Si*, DFT's layers rebuild the face or react, so their saturation is unsure, and a real face may go on reacting."}, {"member": "SiH4 and then H2", "note": "With shared crowding, 648 K. At 325 °C rev-vdW-DF2 favours solid C after Ti(CH3)Cl3, by 1.00 eV an atom; and SiC after SiH4, by 0.88 eV an atom. The model keeps such atoms on top, for another dose to remove, so a real film may be less pure, or that solid. Any metal from the precursor by itself grows at this compound face's rates, though it would soon cover the face, so such growth may be false. The precursor's carbon has no sink in the model's main runs, so any that stays shuts the face, and limits the growth by assumption. A lack of deposition by the precursor alone, or a window's upper end, is therefore no sign that it's stable. In the other limit, if its carbon can also become graphite with no barrier, which may be too easy, the precursor alone first goes on depositing at 275 °C in rev-vdW-DF2. Only bare C atoms and chains become graphite, so any other fragments can jam the face, and delay that by over 100 K. That rate is an upper bound, and the pressure can be several powers of ten off, so any etching, onset or end of growth there is unsure. Growth counts as self-limited at 450 to 650 °C in optB88-vdW, though it's unlimited at a lower temperature. Only thresholds tell the two apart, so it may still rise in step with the dose. Growth counts as self-limited at 375 to 400 °C in optB88-vdW, but may not be saturated, since at up to 100 K less the deposit rises steeply with a longer dose. Near or below the simulated amounts of Si*, DFT's layers rebuild the face or react, so their saturation is unsure, and a real face may go on reacting.", "rev-vdW-DF2": 523.0, "r²SCAN+rVV10": 548.0, "optB88-vdW": 523.0, "RPBE": 548.0}, {"member": "SiHCl3 and then H2", "note": "None up to 923 K in RPBE. With shared crowding, none. The cycles already deposit from 573 K in RPBE (solid C), and only the favouring of that solid keeps this from counting. How much of it would form wasn't calculated. At 300 °C rev-vdW-DF2 favours solid C after Ti(CH3)Cl3, by 1.02 eV an atom; and C after SiHCl3, by 0.69 eV an atom. The model keeps such atoms on top, for another dose to remove, so a real film may be less pure, or that solid. Any metal from the precursor by itself grows at this compound face's rates, though it would soon cover the face, so such growth may be false. The precursor's carbon has no sink in the model's main runs, so any that stays shuts the face, and limits the growth by assumption. A lack of deposition by the precursor alone, or a window's upper end, is therefore no sign that it's stable. In the other limit, if its carbon can also become graphite with no barrier, which may be too easy, the precursor alone first goes on depositing at 275 °C in rev-vdW-DF2. Only bare C atoms and chains become graphite, so any other fragments can jam the face, and delay that by over 100 K. That rate is an upper bound, and the pressure can be several powers of ten off, so any etching, onset or end of growth there is unsure. Growth counts as self-limited at 375 to 450 °C in optB88-vdW, though it's unlimited at a lower temperature. Only thresholds tell the two apart, so it may still rise in step with the dose. At 225 °C in rev-vdW-DF2; 250 °C in r²SCAN+rVV10; 250 °C in optB88-vdW the cycles don't settle, but swing, and their mean is given. Such swings need the model's uniform layer, and may not be real. In rev-vdW-DF2 at 350 to 400 °C a dose converts or removes nearly all of the main solid in the one layer within reach, so with a deeper reach it might go on.", "rev-vdW-DF2": 523.0, "r²SCAN+rVV10": 548.0, "optB88-vdW": 548.0}], "agreement": {"all methods but RPBE": {"on_each_member's_sign": {"agree": 2, "disagree": 0}, "on_each_pair's_order": {"agree": 0, "disagree": 0, "too_close_to_tell": 1}}, "all methods": {"on_each_member's_sign": {"agree": 2, "disagree": 0}, "on_each_pair's_order": {"agree": 0, "disagree": 0, "too_close_to_tell": 1}}, "r²SCAN+rVV10 against rev-vdW-DF2": {"on_each_member's_sign": {"agree": 2, "disagree": 0}, "on_each_pair's_order": {"agree": 0, "disagree": 0, "too_close_to_tell": 1}, "mean_absolute_difference_as_percent_of_the_mean_size": 4.8, "mean_absolute_difference_in_changes_between_members_as_percent_of_their_mean_size": null}, "optB88-vdW against rev-vdW-DF2": {"on_each_member's_sign": {"agree": 2, "disagree": 0}, "on_each_pair's_order": {"agree": 0, "disagree": 0, "too_close_to_tell": 1}, "mean_difference": 12.5, "mean_absolute_difference_as_percent_of_the_mean_size": 2.4, "mean_absolute_difference_in_changes_between_members_as_percent_of_their_mean_size": null}}}, {"quantity": "the width of the film's window of self-limited growth up to 400 °C, in K (25 for each temperature in it)", "methods_and_checks": ["Our own mean-field simulations of thermal ALD on one face of the film, every 25 °C from 50 to 650 °C, with rate constants from plane-wave DFT: rev-vdW-DF2's structures and vibrations, and each functional's single points. Doses are 10 Pa of the precursor for 2 s and 100 Pa of each co-reactant for 10 s. optB88-vdW is close kin to rev-vdW-DF2, and RPBE has no dispersion, which can give a molecule a false barrier to landing. The model has only the film's own surface and buries free carbon only where a quantity says so, so it can miss the decomposition that ends a real window. It assumes that by-products never return, so that an uphill cycle can run, that a dose of Si or B limits itself, and that just one layer of a compound film can react in a cycle, and mixes freely. It also assumes that H and a co-reactant's own species don't crowd the precursor's, though in DFT's layers they do. Many windows rest on that, so a note gives rev-vdW-DF2's value with shared crowding where it differs. Each cycle has its own list of steps, whose choice can change a carbon-bearing precursor's growth hundreds of times, and decide whether there is any. A full layer can jam, since a step's products need their whole size in it, which can give a false lack of growth. Growth can be very sensitive to those sizes: making one residue 7% smaller cut one cycle's a hundredfold, and giving fragments that differ only in H their own sizes, in place of one, moved some onsets by over 200 K, in several functionals alike. Growth counts as the film's where it's near its composition, the precursor doesn't go on depositing with its residues, and no one foreign solid stays favoured, with over one atom a nm² of its foreign elements on the face, through all the doses (in unlimited growth, the precursor's) of the last cycle, or of most of the last ones where they swing. One usually is after some dose, so a real film may be impure. Growth doesn't count as self-limited where a longer dose of the precursor, or of a co-reactant with Al or Zn, was found to raise the deposit steeply, to several layers. All four functionals put every checked deposition from a halide, a carbonyl or RuO4 too far uphill, by about half of its enthalpy's mean size, so a lack of growth, or etching, may be false even where they agree. This model missed our pass mark against published processes (70% of each outcome right, and temperatures within 50 K, better than guessing their median and 75% in order). So did an earlier version, whose cases guided its changes. It ran at its own doses, on flat faces, and is fitted to no case, but wasn't built blind to any. Growth counted, self-limited or not, at any temperature that the paper tried, unless one foreign solid stayed favoured. The figures are rev-vdW-DF2's. Its new cases are too few for a pass. Of 6 processes that grew the metal, it grew it in 3, but all of those are just old cases with one more dose. In 6 that grew an oxide or a nitride, it grew no metal, but nothing else either. For 7 precursors, its temperatures of decomposition were a mean 219 K from the published ones (42% of the absolute temperature; +162 K with its sign), or 120 K (23%; +40 K) if their carbon can become graphite, against 85 K for guessing their median. Many of the published ones are only upper bounds, and one is disputed. On the old cases, which are no test of the changes, it grew the metal in 19 of the 24 that did (RPBE in 4, and rev-vdW-DF2 in 2 if every adsorbate crowds every other), and wrongly in 3 of the 11 that didn't. It was off by 78 K (16%; +58 K) in 18 lowest reported temperatures of growth, against 47 K for guessing, and by 267 K (50%; +255 K) in 8 of decomposition, or 126 K (24%; +37 K) with graphite, against 86 K. Temperatures outside 50 to 650 °C count as those ends, and without graphite 9 of the 15 precursors didn't decompose below 650 °C. Most of the processes that grew the metal burn the ligands of Ru, Rh or Ir, and none confirms the model's growth from a chloride, or of a silicide or an aluminide. The model also missed our pass mark on published processes for Co, Cu, Ni, Pt, W and four nitrides, with no silicide or aluminide among them. They were listed beforehand, but the model was then changed after runs on closely related cycles, and a few weren't calculated. In rev-vdW-DF2 it grew the metal in 13 of 15 that did (7 if every adsorbate crowds every other, and 4 in RPBE), though two of those were only a Cu precursor's own decomposition. The count stayed at 13 until more of nitrogen's steps were added, which made it 14, but that came after these results had been seen, so the gain is no test. It grew the metal in just 2 of 12 more that had been set aside as poorer tests. It grew a conducting nitride in 2 of 10 that did, and only from 450 °C. Of 28 that gave an oxide, another nitride or nothing, it wrongly grew the conductor in 11 (4 with that crowding), and nothing in 14. With O₂ or O₃ as the only co-reactant, all 12 processes of Co, Cu, Ni and W really gave oxides, but it gave the metal in 7. It was off by a mean 122 K (23% of the absolute temperature; +89 K with its sign) in 11 lowest reported temperatures of growth, most of all on the nitrides, against 79 K for guessing their median. In 11 temperatures of decomposition, many only bounds and none on Cu or Ni, it was off by 264 K (51%; +264 K), or 135 K (26%; +84 K) with graphite, against 66 K. Those figures count as 650 °C the 2 that didn't grow below that, and the 7 that didn't decompose (1 with graphite)."], "members": [{"member": "Si2Cl6 and then H2", "note": "With shared crowding, 0 K. The precursor's own deposition leaves 0 K of rev-vdW-DF2's window if its carbon can also become graphite with no barrier. At 300 °C rev-vdW-DF2 favours solid C after Ti(CH3)Cl3, by 1.02 eV an atom; and C after Si2Cl6, by 0.77 eV an atom. The model keeps such atoms on top, for another dose to remove, so a real film may be less pure, or that solid. Its outcome depends on steps whose tops weren't found. Any metal from the precursor by itself grows at this compound face's rates, though it would soon cover the face, so such growth may be false. The precursor's carbon has no sink in the model's main runs, so any that stays shuts the face, and limits the growth by assumption. A lack of deposition by the precursor alone, or a window's upper end, is therefore no sign that it's stable. In the other limit, if its carbon can also become graphite with no barrier, which may be too easy, the precursor alone first goes on depositing at 275 °C in rev-vdW-DF2. Only bare C atoms and chains become graphite, so any other fragments can jam the face, and delay that by over 100 K. That rate is an upper bound, and the pressure can be several powers of ten off, so any etching, onset or end of growth there is unsure. Growth counts as self-limited at 450 to 525 °C in optB88-vdW, though it's unlimited at a lower temperature. Only thresholds tell the two apart, so it may still rise in step with the dose. Growth counts as self-limited at 375 to 400 °C in optB88-vdW, but may not be saturated, since at up to 100 K less the deposit rises steeply with a longer dose. At 225 to 250 °C in rev-vdW-DF2; 250 °C in r²SCAN+rVV10; 250 °C in optB88-vdW the cycles don't settle, but swing, and their mean is given. Such swings need the model's uniform layer, and may not be real. In rev-vdW-DF2 at 250 and 400 °C a dose converts or removes nearly all of the main solid in the one layer within reach, so with a deeper reach it might go on.", "r²SCAN+rVV10": 0.0, "optB88-vdW": 0.0, "RPBE": 0.0}, {"member": "Si2H6", "note": "Any metal from the precursor by itself grows at this compound face's rates, though it would soon cover the face, so such growth may be false. The precursor's carbon has no sink in the model's main runs, so any that stays shuts the face, and limits the growth by assumption. A lack of deposition by the precursor alone, or a window's upper end, is therefore no sign that it's stable. In the other limit, if its carbon can also become graphite with no barrier, which may be too easy, the precursor alone first goes on depositing at 275 °C in rev-vdW-DF2. Only bare C atoms and chains become graphite, so any other fragments can jam the face, and delay that by over 100 K. That rate is an upper bound, and the pressure can be several powers of ten off, so any etching, onset or end of growth there is unsure. Near or below the simulated amounts of Si*, DFT's layers rebuild the face or react, so their saturation is unsure, and a real face may go on reacting.", "rev-vdW-DF2": 0.0, "r²SCAN+rVV10": 0.0, "optB88-vdW": 0.0, "RPBE": 0.0}, {"member": "Si3H8", "note": "Any metal from the precursor by itself grows at this compound face's rates, though it would soon cover the face, so such growth may be false. The precursor's carbon has no sink in the model's main runs, so any that stays shuts the face, and limits the growth by assumption. A lack of deposition by the precursor alone, or a window's upper end, is therefore no sign that it's stable. In the other limit, if its carbon can also become graphite with no barrier, which may be too easy, the precursor alone first goes on depositing at 275 °C in rev-vdW-DF2. Only bare C atoms and chains become graphite, so any other fragments can jam the face, and delay that by over 100 K. That rate is an upper bound, and the pressure can be several powers of ten off, so any etching, onset or end of growth there is unsure. Near or below the simulated amounts of Si*, DFT's layers rebuild the face or react, so their saturation is unsure, and a real face may go on reacting.", "rev-vdW-DF2": 0.0, "r²SCAN+rVV10": 0.0, "optB88-vdW": 0.0, "RPBE": 0.0}, {"member": "SiCl4 and then H2", "note": "Any metal from the precursor by itself grows at this compound face's rates, though it would soon cover the face, so such growth may be false. The precursor's carbon has no sink in the model's main runs, so any that stays shuts the face, and limits the growth by assumption. A lack of deposition by the precursor alone, or a window's upper end, is therefore no sign that it's stable. In the other limit, if its carbon can also become graphite with no barrier, which may be too easy, the precursor alone first goes on depositing at 275 °C in rev-vdW-DF2. Only bare C atoms and chains become graphite, so any other fragments can jam the face, and delay that by over 100 K. That rate is an upper bound, and the pressure can be several powers of ten off, so any etching, onset or end of growth there is unsure. Growth counts as self-limited at 375 to 450 °C in optB88-vdW, but may not be saturated, since at up to 100 K less the deposit rises steeply with a longer dose. At 250 and 375 °C in r²SCAN+rVV10 the cycles don't settle, but swing, and their mean is given. Such swings need the model's uniform layer, and may not be real. Whether the film grows up to 400 °C in rev-vdW-DF2 is reversed if a metal atom can join or leave the film with one halogen, as at a kink. In rev-vdW-DF2 at 250 and 350 to 400 °C a dose converts or removes nearly all of the main solid in the one layer within reach, so with a deeper reach it might go on.", "rev-vdW-DF2": 0.0, "r²SCAN+rVV10": 0.0, "optB88-vdW": 0.0, "RPBE": 0.0}, {"member": "SiH2Cl2", "note": "Any metal from the precursor by itself grows at this compound face's rates, though it would soon cover the face, so such growth may be false. The precursor's carbon has no sink in the model's main runs, so any that stays shuts the face, and limits the growth by assumption. A lack of deposition by the precursor alone, or a window's upper end, is therefore no sign that it's stable. In the other limit, if its carbon can also become graphite with no barrier, which may be too easy, the precursor alone first goes on depositing at 275 °C in rev-vdW-DF2. Only bare C atoms and chains become graphite, so any other fragments can jam the face, and delay that by over 100 K. TiCl3 leaves as fast as its vapour pressure in the model allows at 200 to 225 °C in r²SCAN+rVV10; 225 to 250 °C in optB88-vdW. That rate is an upper bound, and the pressure can be several powers of ten off, so any etching, onset or end of growth there is unsure. Near or below the simulated amounts of Si*, DFT's layers rebuild the face or react, so their saturation is unsure, and a real face may go on reacting.", "rev-vdW-DF2": 0.0, "r²SCAN+rVV10": 0.0, "optB88-vdW": 0.0, "RPBE": 0.0}, {"member": "SiH2I2", "note": "Any metal from the precursor by itself grows at this compound face's rates, though it would soon cover the face, so such growth may be false. The precursor's carbon has no sink in the model's main runs, so any that stays shuts the face, and limits the growth by assumption. A lack of deposition by the precursor alone, or a window's upper end, is therefore no sign that it's stable. In the other limit, if its carbon can also become graphite with no barrier, which may be too easy, the precursor alone first goes on depositing at 275 °C in rev-vdW-DF2. Only bare C atoms and chains become graphite, so any other fragments can jam the face, and delay that by over 100 K. That rate is an upper bound, and the pressure can be several powers of ten off, so any etching, onset or end of growth there is unsure. Growth counts as self-limited at 375 to 650 °C in optB88-vdW, though it's unlimited at a lower temperature. Only thresholds tell the two apart, so it may still rise in step with the dose.", "rev-vdW-DF2": 0.0, "r²SCAN+rVV10": 0.0, "optB88-vdW": 0.0, "RPBE": 0.0}, {"member": "SiH3CH3", "note": "Any metal from the precursor by itself grows at this compound face's rates, though it would soon cover the face, so such growth may be false. The precursor's carbon has no sink in the model's main runs, so any that stays shuts the face, and limits the growth by assumption. A lack of deposition by the precursor alone, or a window's upper end, is therefore no sign that it's stable. In the other limit, if its carbon can also become graphite with no barrier, which may be too easy, the precursor alone first goes on depositing at 275 °C in rev-vdW-DF2. Only bare C atoms and chains become graphite, so any other fragments can jam the face, and delay that by over 100 K. TiCl3 leaves as fast as its vapour pressure in the model allows at 200 to 225 °C in r²SCAN+rVV10; 225 to 250 °C in optB88-vdW. That rate is an upper bound, and the pressure can be several powers of ten off, so any etching, onset or end of growth there is unsure. Near or below the simulated amounts of Si*, DFT's layers rebuild the face or react, so their saturation is unsure, and a real face may go on reacting.", "rev-vdW-DF2": 0.0, "r²SCAN+rVV10": 0.0, "optB88-vdW": 0.0, "RPBE": 0.0}, {"member": "SiH3Cl", "note": "Any metal from the precursor by itself grows at this compound face's rates, though it would soon cover the face, so such growth may be false. The precursor's carbon has no sink in the model's main runs, so any that stays shuts the face, and limits the growth by assumption. A lack of deposition by the precursor alone, or a window's upper end, is therefore no sign that it's stable. In the other limit, if its carbon can also become graphite with no barrier, which may be too easy, the precursor alone first goes on depositing at 275 °C in rev-vdW-DF2. Only bare C atoms and chains become graphite, so any other fragments can jam the face, and delay that by over 100 K. TiCl3 leaves as fast as its vapour pressure in the model allows at 200 to 225 °C in r²SCAN+rVV10; 225 to 250 °C in optB88-vdW. That rate is an upper bound, and the pressure can be several powers of ten off, so any etching, onset or end of growth there is unsure. Near or below the simulated amounts of Si*, DFT's layers rebuild the face or react, so their saturation is unsure, and a real face may go on reacting.", "rev-vdW-DF2": 0.0, "r²SCAN+rVV10": 0.0, "optB88-vdW": 0.0, "RPBE": 0.0}, {"member": "SiH3N(CH3)2", "note": "Any metal from the precursor by itself grows at this compound face's rates, though it would soon cover the face, so such growth may be false. The precursor's carbon has no sink in the model's main runs, so any that stays shuts the face, and limits the growth by assumption. A lack of deposition by the precursor alone, or a window's upper end, is therefore no sign that it's stable. In the other limit, if its carbon can also become graphite with no barrier, which may be too easy, the precursor alone first goes on depositing at 275 °C in rev-vdW-DF2. Only bare C atoms and chains become graphite, so any other fragments can jam the face, and delay that by over 100 K. That rate is an upper bound, and the pressure can be several powers of ten off, so any etching, onset or end of growth there is unsure. Near or below the simulated amounts of Si*, DFT's layers rebuild the face or react, so their saturation is unsure, and a real face may go on reacting.", "rev-vdW-DF2": 0.0, "r²SCAN+rVV10": 0.0, "optB88-vdW": 0.0, "RPBE": 0.0}, {"member": "SiH4", "note": "Any metal from the precursor by itself grows at this compound face's rates, though it would soon cover the face, so such growth may be false. The precursor's carbon has no sink in the model's main runs, so any that stays shuts the face, and limits the growth by assumption. A lack of deposition by the precursor alone, or a window's upper end, is therefore no sign that it's stable. In the other limit, if its carbon can also become graphite with no barrier, which may be too easy, the precursor alone first goes on depositing at 275 °C in rev-vdW-DF2. Only bare C atoms and chains become graphite, so any other fragments can jam the face, and delay that by over 100 K. That rate is an upper bound, and the pressure can be several powers of ten off, so any etching, onset or end of growth there is unsure. Near or below the simulated amounts of Si*, DFT's layers rebuild the face or react, so their saturation is unsure, and a real face may go on reacting.", "rev-vdW-DF2": 0.0, "r²SCAN+rVV10": 0.0, "optB88-vdW": 0.0, "RPBE": 0.0}, {"member": "SiH4 and then H2", "note": "With shared crowding, 0 K. The precursor's own deposition leaves 25 K of rev-vdW-DF2's window if its carbon can also become graphite with no barrier. At 325 °C rev-vdW-DF2 favours solid C after Ti(CH3)Cl3, by 1.00 eV an atom; and SiC after SiH4, by 0.88 eV an atom. The model keeps such atoms on top, for another dose to remove, so a real film may be less pure, or that solid. Any metal from the precursor by itself grows at this compound face's rates, though it would soon cover the face, so such growth may be false. The precursor's carbon has no sink in the model's main runs, so any that stays shuts the face, and limits the growth by assumption. A lack of deposition by the precursor alone, or a window's upper end, is therefore no sign that it's stable. In the other limit, if its carbon can also become graphite with no barrier, which may be too easy, the precursor alone first goes on depositing at 275 °C in rev-vdW-DF2. Only bare C atoms and chains become graphite, so any other fragments can jam the face, and delay that by over 100 K. That rate is an upper bound, and the pressure can be several powers of ten off, so any etching, onset or end of growth there is unsure. Growth counts as self-limited at 450 to 650 °C in optB88-vdW, though it's unlimited at a lower temperature. Only thresholds tell the two apart, so it may still rise in step with the dose. Growth counts as self-limited at 375 to 400 °C in optB88-vdW, but may not be saturated, since at up to 100 K less the deposit rises steeply with a longer dose. Near or below the simulated amounts of Si*, DFT's layers rebuild the face or react, so their saturation is unsure, and a real face may go on reacting."}, {"member": "SiHCl3 and then H2", "note": "With shared crowding, 0 K. The precursor's own deposition leaves 25 K of rev-vdW-DF2's window if its carbon can also become graphite with no barrier. At 300 °C rev-vdW-DF2 favours solid C after Ti(CH3)Cl3, by 1.02 eV an atom; and C after SiHCl3, by 0.69 eV an atom. The model keeps such atoms on top, for another dose to remove, so a real film may be less pure, or that solid. Any metal from the precursor by itself grows at this compound face's rates, though it would soon cover the face, so such growth may be false. The precursor's carbon has no sink in the model's main runs, so any that stays shuts the face, and limits the growth by assumption. A lack of deposition by the precursor alone, or a window's upper end, is therefore no sign that it's stable. In the other limit, if its carbon can also become graphite with no barrier, which may be too easy, the precursor alone first goes on depositing at 275 °C in rev-vdW-DF2. Only bare C atoms and chains become graphite, so any other fragments can jam the face, and delay that by over 100 K. That rate is an upper bound, and the pressure can be several powers of ten off, so any etching, onset or end of growth there is unsure. Growth counts as self-limited at 375 to 450 °C in optB88-vdW, though it's unlimited at a lower temperature. Only thresholds tell the two apart, so it may still rise in step with the dose. At 225 °C in rev-vdW-DF2; 250 °C in r²SCAN+rVV10; 250 °C in optB88-vdW the cycles don't settle, but swing, and their mean is given. Such swings need the model's uniform layer, and may not be real. In rev-vdW-DF2 at 350 to 400 °C a dose converts or removes nearly all of the main solid in the one layer within reach, so with a deeper reach it might go on.", "RPBE": 0.0}]}]}